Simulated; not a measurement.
{"formula": "RuTa2(P2O7)3", "space_group": "P2_1/c", "property": "effective masses", "method": {"name": "r²SCAN without spin–orbit coupling or phonons, as the bare bands' conductivity masses, averaged over each edge's carriers at 300 K", "program": "The DFT code and BoltzTraP2 26.3.1"}, "notes": ["A carrier's mass is the harmonic mean over directions.", "The distance to the next band is the least at one k-point, among the states within 0.1 eV of the edge.", "A density-of-states mass gives the effective density of states at 300 K, and can lie under the conductivity mass where a band isn't parabolic.", "Spin–orbit coupling on its heavy atoms can change the masses markedly.", "Values are capped at 50 mₑ. A heavier mass is only rough, and the interpolation's noise can make it far too light.", "Coordinates of k are in the reciprocal axes of the conventional cell.", "The remaining notes are on the crystal's structure and ground state.", "With spin–orbit coupling a gap in r²SCAN is usually too narrow, so it needn't be nearer the real one than the gap without."], "caution": "Some of these results are doubtful; see the notes after them.", "structure": {"cell": {"a": 6.553, "b": 7.927, "c": 16.564, "beta": 112.35}, "sites": [["Ru", "2a", 0, 0, 0], ["Ta", "4e", 0.2933, 0.0242, 0.3332], ["P", "4e", 0.1832, 0.6048, 0.3405], ["P", "4e", 0.2067, 0.1158, 0.5191], ["P", "4e", 0.4493, 0.6073, 0.6656], ["O", "2c", 0, 0, 0.5], ["O", "4e", 0.007, 0.5747, 0.2479], ["O", "4e", 0.1505, 0.5013, 0.4085], ["O", "4e", 0.1767, 0.2187, 0.0541], ["O", "4e", 0.2032, 0.7036, 0.8565], ["O", "4e", 0.2343, 0.1186, 0.4309], ["O", "4e", 0.2746, 0.6387, 0.5789], ["O", "4e", 0.3643, 0.5755, 0.7387], ["O", "4e", 0.3841, 0.2465, 0.3059], ["O", "4e", 0.4014, 0.0192, 0.5853], ["O", "4e", 0.409, 0.5581, 0.3308]], "relaxed_in": "r²SCAN", "starting_structure": "a guess, made by putting other elements into another crystal's structure, and relaxing or resizing it with learned potentials"}, "values": {"electron_mass_mₑ": 4.6, "electron_masses_by_direction_mₑ": {"along b": 2.6, "at 18° from the normal to the bc plane": 6.6, "at 18° from c": 8.4}, "electron_density_of_states_mass_mₑ": 3.8, "effective_density_of_conduction_states_at_300_K_per_cm3": 1.8e+20, "conduction_bottom_at": "zone-boundary point k = (0.5, 0, 0)", "distance_to_the_next_conduction_band_eV": 0.0, "hole_mass_mₑ": 26, "hole_masses_by_direction_mₑ": {"along b": 11, "at 2° from a": "over 50", "at 2° from the normal to the ab plane": "over 50"}, "hole_density_of_states_mass_mₑ": 18, "effective_density_of_valence_states_at_300_K_per_cm3": 1.9e+21, "valence_top_at": "zone-boundary point k = (0.5, 0.5, −0.5)", "distance_to_the_next_valence_band_eV": 0.0}, "ground_state": {"method": "r²SCAN", "program": "dft", "energy_above_hull_meV_per_atom": 2, "magnetic_order": "none"}, "notes_on_the_results": {"notes": ["Holes, whose edge lies at the zone-boundary point k = (0.5, 0.5, −0.5): 10.7 mₑ along b, 73 at 2° from a and 110 at 2° from the normal to the ab plane, with a harmonic mean of 25.9. Their density-of-states mass, with all bands and valleys, is 17.8 mₑ. Two bands meet at the edge, to within 5 meV.", "HSE06 puts the valence top at zone-boundary point k = (0.5, 0.5, 0), so the holes' masses may differ from these.", "The gap of these bands, 0.43 eV, is well under HSE06's with spin–orbit coupling, 1.15, but HSE06 can overstate the gaps of such compounds, so either may be the nearer.", "The remaining notes are on the crystal's structure and ground state.", "The ground state's band edges weren't searched for again with spin–orbit coupling, so its gap with that may be too wide.", "In r²SCAN, a gap as narrow as this crystal's is often half the real one, or less."], "on_the_method": {"known_error": "We have no test on bands as narrow as its electrons' and holes', whose masses depend strongly on the functional, and whose real carriers often hop as small polarons."}}, "run_times": {"this_property": ["r²SCAN single point with band energies, 6 runs (60 atoms, 32 k-points): from 18 s (bands at 1 k-point) to 2.2 min (bands at 320 k-points) on 16 vCPUs (AMD EPYC), summing to 7.5 min.", "BoltzTraP2, band interpolation and Boltzmann transport (60 atoms, 16 bands, 187 irreducible k-points): 4 s on 4 vCPUs (Intel Xeon).", "Together these used 2.0 vCPU-hours."]}}